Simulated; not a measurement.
{"property": "structure and energy of a dislocation's core", "host": "BP", "host_structure": "zinc-blende", "dislocation": "perfect screw dislocation", "burgers_vector": "1/2⟨110⟩, 3.21 Å long", "line": "⟨110⟩", "form": "shuffle set, in the middle of a six-membered ring (rings as seen along the line)", "series": "The perfect screw dislocation by host and by form, and the dislocations of BP.", "cell": "A periodic cell of 288 atoms, 6.4 Å long along the line, has two straight dislocations of opposite sign. Each lies 16 Å from the nearest other, and the cell was strained to cancel its mean stress, except along the line. They were begun undissociated, and the cell is too small for widely split partials.", "method": "Plane-wave PAW DFT, at 0 K, with no vibrations or spin–orbit coupling. Every run has a cutoff of 330 eV (the middle of its fade, and below the program's default for many elements) and Gaussian smearing of 0.01 eV. r²SCAN relaxed the structures, at its own lattice. The values in HSE06 and a dielectric-dependent r²SCAN hybrid (11.4% exact exchange, which is 1/ε∞ in r²SCAN) are single points on those. Each supercell's energy follows the DFT code's search for lower electronic states, magnetic ones included. Forces are under 0.005 eV/Å on a 1×1×2 k-mesh that is shifted by a quarter step. The final energies and bands are on Γ-centred meshes, of 1×1×6 in r²SCAN, and 1×1×4 in HSE06 and the dielectric-dependent r²SCAN hybrid.", "search": "Classical potentials, fitted to other crystals of this sort or to this one, relaxed 7580 starts from elasticity, some after heating. DFT relaxed 2 of their low or well-known forms. It also relaxed 2 from further searches in this crystal or its relatives, by DFT or with a potential's help. The learned potential PET-MAD then relaxed 320 random leaps from the lowest, and DFT relaxed none of its other forms. Only neutral, stoichiometric cells of this period were tried.", "definition": "Energies are for each Å of one dislocation, as the mean of the two. The excess is over the same atoms in the perfect crystal, and depends on this cell. The core's energy is that less the array's anisotropic elastic energy, such that a lone dipole of width d along x has 2 E_core + 2 K ln(d/b). So it depends on the choice of b as the core's radius. The excess volume is the cell's over the crystal's for the same atoms, at the crystal's length along the line. Forms are compared by the core's energy, with r²SCAN's elastic energies in every method.", "known_errors": "This kind of calculation missed its check against measurements. Only 4 of 11 HSE06 level depths were within a factor of 1.5 (median error 61%), and those of partials in CdTe, ZnSe and GaN, which charge each other in these cells, were 680–850% too deep. r²SCAN matched 9 of 11 imaged forms, no better than guessing, missing AlN's edge and GaN's mixed core. Two spacings in CdTe were 1% and 11% too wide. Energies and bond lengths are unchecked. For the lowest forms of 12 partials and Lomer dislocations, a cell with 1.8 times the atoms changed the core's energy by 0.005 eV/Å (2%) on average, and the array's HSE06 gap by 0.05 eV (5%). Split and metallic cores can change several times as much. In 19 random cases, twice as many leaps from another seed found a lower form twice, by up to 0.015 eV/Å (4%), and once missed the first search's, by 0.07 eV/Å (12%). In 58 tests of r²SCAN, PBEsol and RPBE on small cells, these settings gave forces within 0.5% of those at 600 eV with the default cores.", "doubts": ["Some of these results are doubtful; see the notes after them."], "excess_energy_eV_per_ang": {"r²SCAN": 2.0, "HSE06": 2.013, "dielectric-dependent r²SCAN hybrid": 2.049}, "in_r²SCAN": {"core_energy_eV_per_ang": 1.105, "elastic_energy_eV_per_ang": 0.895, "prefactor_K_eV_per_ang": 0.862, "excess_volume_ang3_per_ang": 1.4, "crystal": {"lattice_ang": {"a": 4.536}, "stiffness_GPa": {"C11": 362, "C12": 73, "C44": 198}}}, "forms": {"energy_over_r²SCAN's_lowest_form_eV_per_ang": {"a bonding from a further search, split or spread over 7 Å": {"r²SCAN": 0.0, "HSE06": 0.0, "dielectric-dependent r²SCAN hybrid": 0.0}, "glide set, reconstructed with a double period": {"dielectric-dependent r²SCAN hybrid": 0.1}}}, "Kohn_Sham_levels": {"about": "In eV above the perfect crystal's valence edge, as the potential at the atoms farthest from the cores places it, and at the mesh's k-points. Each lowest_empty_level includes any fall that r²SCAN finds on a mesh with 3×3 points across the line, which catches valleys away from Γ. They include the shifts from the array's strain. Where has_gap is false, bands overlap or are partly filled. bands has up to four filled and four empty ones that reach into the gap (in a magnetic cell each is one spin's), each as its lowest and highest level, its filling, and at its end nearest mid-gap its shares within 2.3 bonds of each core (where an even spread gives 0.14).", "r²SCAN": {"crystal's_gap": 1.42, "highest_filled_level": 0.19, "lowest_empty_level": 0.95, "has_gap": true}, "HSE06": {"crystal's_gap": 1.96, "highest_filled_level": 0.19, "lowest_empty_level": 1.51, "has_gap": true, "bands": [[-0.71, 0.07, 1.0, 0.15, 0.15], [-0.43, 0.12, 1.0, 0.16, 0.16], [-0.43, 0.19, 1.0, 0.13, 0.13], [1.53, 2.28, 0.0, 0.27, 0.32], [1.6, 2.28, 0.0, 0.38, 0.25], [1.65, 2.38, 0.0, 0.21, 0.28], [1.75, 2.38, 0.0, 0.31, 0.22]]}, "dielectric-dependent r²SCAN hybrid": {"crystal's_gap": 2.0, "highest_filled_level": 0.19, "lowest_empty_level": 1.54, "has_gap": true}}, "structure_in_r²SCAN": {"about": "z is along the line, and y normal to {111}. The atoms nearest to a core are given as element, x, y and z in Å from its middle, and Löwdin charge in e (less the cell's mean). Atoms count as bonded within 1.2 times the crystal's bond, and like ones that share no unlike neighbour within 1.22 times their covalent radii's sum and 1.4 bonds (1.5 if both lack a neighbour).", "cell_ang": [[16.92, -15.73, 1.6], [16.57, 15.73, -1.6], [0.0, 0.0, 6.42]], "one of the two cores": {"period_ang": 3.21, "in_6.42_ang_of_line": {"rings_of_3_4_5_or_7_atoms": {}, "atoms_without_their_four_usual_neighbours": {}}, "shortest_and_longest_bonds_ang": {"B–P": [1.86, 2.22]}, "least_and_greatest_bond_angle_deg": [93, 127], "least_and_greatest_Voronoi_volume_percent_over_the_crystal's": [-2.0, 3.0], "atoms": ["P 1.40 0.92 5.20 0.57", "P 1.40 0.92 2.00 0.57", "P -0.38 -1.63 3.82 0.57", "P -0.38 -1.63 0.61 0.57", "B -1.41 -0.92 1.98 -0.57", "B -1.41 -0.92 5.19 -0.57", "B 0.38 1.64 0.62 -0.57", "B 0.38 1.64 3.83 -0.57", "P -1.44 1.01 1.30 0.55", "P -1.44 1.01 4.50 0.55", "B 1.44 -1.01 1.30 -0.59", "B 1.44 -1.01 4.50 -0.59", "B -2.40 1.68 6.11 -0.60", "B -2.40 1.68 2.90 -0.60", "P 2.40 -1.68 6.11 0.64", "P 2.40 -1.68 2.90 0.64", "P -3.23 -1.60 1.90 0.64", "P -3.23 -1.60 5.10 0.64", "B 3.24 1.60 5.10 -0.63", "B 3.24 1.60 1.89 -0.63", "P 0.39 3.60 0.71 0.64", "P 0.39 3.60 3.92 0.64", "B -0.38 -3.60 0.72 -0.62", "B -0.38 -3.60 3.92 -0.62"]}}, "notes_on_the_results": {"doubts": ["The lowest form here is split into two 30° partials, side by side. "]}, "run_times": ["r²SCAN relaxations of a clean dipole's atoms and cell, in the DFT code, 2 runs (288 atoms): 381 to 392 s each on 8 vCPUs (AMD EPYC, Intel Xeon).", "r²SCAN band edges of a clean dipole, in the DFT code, 2 runs (288 atoms): 19 to 24 s each on 16 vCPUs (AMD EPYC).", "r²SCAN band edges of a clean dipole, in the DFT code (288 atoms): 17 s on one H100.", "r²SCAN single point of a clean dipole, with a search for lower electronic states, in the DFT code (288 atoms): 132 s on 16 vCPUs (AMD EPYC).", "HSE06 single point of a clean dipole, with a search for lower electronic states, in the DFT code (288 atoms): 22 s on one H100.", "dielectric-dependent r²SCAN hybrid single point of a clean dipole, with a search for lower electronic states, in the DFT code (288 atoms): 28 s on one H200.", "a search for other forms of the cores, with the learned potential PET-MAD, 2 runs (288 atoms): 445 to 472 s each on 16 vCPUs (Intel Xeon).", "r²SCAN single point of the perfect supercell, with a search for lower electronic states, in the DFT code (288 atoms): 88 s on 16 vCPUs (AMD EPYC).", "HSE06 single point of the perfect supercell, with a search for lower electronic states, in the DFT code (288 atoms): 17 s on one H200.", "dielectric-dependent r²SCAN hybrid single point of the perfect supercell, with a search for lower electronic states, in the DFT code (288 atoms): 36 s on one H100."]}